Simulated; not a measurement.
{"formula": "YRhBi", "space_group": "P-62m", "property": "plasma frequency and Fermi velocity", "method": {"name": "r²SCAN", "program": "The DFT code and BoltzTraP2 26.3.1", "known_error": "In our tests on 28 metals, its plasma frequencies missed the measured ones by 13% in the median and were mostly too high, most of all in the magnets Fe and FeSn, at 1.7 and 2.6 times the measured."}, "notes": ["BoltzTraP2 interpolated the bands from 108 irreducible k-points. The sums over the Fermi surface are at 300 K, without spin–orbit coupling. The plasma frequency is Drude's, unscreened. All electrons are taken to have one mean free path λ, which isn't calculated. Correlations that make electrons heavier are left out."], "caution": "The crystal's structure or ground state is in some doubt; see the notes after the results.", "structure": {"cell": {"a": 7.619, "c": 3.982}, "sites": [["Y", "3f", 0.3978, 0, 0], ["Rh", "1a", 0, 0, 0], ["Rh", "2d", "1/3", "2/3", 0.5], ["Bi", "3g", 0.7328, 0, 0.5]], "relaxed_in": "r²SCAN", "starting_structure": "a guess, made by putting other elements into another crystal's structure, and relaxing or resizing it with learned potentials"}, "values": {"plasma_frequency_eV": 2.29, "rms_fermi_velocity_1e5_m_per_s": 2.93, "resistivity_times_mean_free_path_1e-16_ohm_m2": 30.4, "lowest_plasma_frequency_eV": 1.98, "highest_plasma_frequency_eV": 2.81, "resistivity_times_mean_free_path_along_best_axis_1e-16_ohm_m2": 20.5, "resistivity_times_mean_free_path_along_worst_axis_1e-16_ohm_m2": 40.0}, "ground_state": {"method": "r²SCAN", "program": "dft", "energy_above_hull_meV_per_atom": 26, "magnetic_order": "none"}, "notes_on_the_results": {"notes": ["The plasma frequency is 1.98 eV in the ab plane and 2.81 along c, with a root mean square of 2.29. On their own k-mesh, these sums have 0.52 states per eV and atom at the Fermi level.", "The resistivity times λ is 40.0 × 10⁻¹⁶ Ω m² in the ab plane and 20.5 along c, with a harmonic mean of 30.4.", "The remaining notes are on the crystal's structure and ground state.", "The crystal lies 26 meV per atom above another structure of this formula, one from our own calculations in space group F-43m."]}, "run_times": {"this_property": ["r²SCAN single point with band energies, 2 runs (9 atoms, 250 k-points): 24 s (bands at 49 k-points) and 33 s (bands at 108 k-points) on 4 vCPUs (AMD EPYC).", "r²SCAN single point with band energies (9 atoms, 250 k-points, bands at 320 k-points): 23 s on 16 vCPUs (AMD EPYC).", "BoltzTraP2, band interpolation and Boltzmann transport, 2 runs (9 atoms, 6 bands): 3 s (108 irreducible k-points) and 4 s (49 irreducible k-points) on 4 vCPUs (AMD EPYC).", "Together these used 10 vCPU-minutes."]}}